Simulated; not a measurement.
{"formula": "Zr4IrPd3", "space_group": "Pm", "property": "plasma frequency and Fermi velocity", "method": {"name": "r²SCAN", "program": "The DFT code and BoltzTraP2 26.3.1", "known_error": "In our tests on 28 metals, its plasma frequencies missed the measured ones by 13% in the median and were mostly too high, most of all in the magnets Fe and FeSn, at 1.7 and 2.6 times the measured."}, "notes": ["BoltzTraP2 interpolated the bands from 976 irreducible k-points. The sums over the Fermi surface are at 300 K, without spin–orbit coupling. The plasma frequency is Drude's, unscreened. All electrons are taken to have one mean free path λ, which isn't calculated. Correlations that make electrons heavier are left out."], "structure": {"cell": {"a": 5.421, "b": 4.404, "c": 6.323, "beta": 89.33}, "sites": [["Zr", "1a", 0, 0, 0], ["Zr", "1a", 0.2298, 0, 0.4976], ["Zr", "1b", 0.5115, 0.5, 0.8621], ["Zr", "1b", 0.7106, 0.5, 0.3446], ["Ir", "1a", 0.5234, 0, 0.1315], ["Pd", "1a", 0.7123, 0, 0.6279], ["Pd", "1b", 0.023, 0.5, 0.7126], ["Pd", "1b", 0.197, 0.5, 0.2244]], "relaxed_in": "r²SCAN", "starting_structure": "a guess, made by putting other elements into another crystal's structure, and relaxing or resizing it with learned potentials"}, "values": {"plasma_frequency_eV": 2.81, "rms_fermi_velocity_1e5_m_per_s": 2.86, "resistivity_times_mean_free_path_1e-16_ohm_m2": 19.0, "lowest_plasma_frequency_eV": 2.59, "highest_plasma_frequency_eV": 3.07, "resistivity_times_mean_free_path_along_best_axis_1e-16_ohm_m2": 16.1, "resistivity_times_mean_free_path_along_worst_axis_1e-16_ohm_m2": 22.8}, "ground_state": {"method": "r²SCAN", "program": "dft", "energy_above_hull_meV_per_atom": 0, "magnetic_order": "none"}, "notes_on_the_results": {"notes": ["The plasma frequency is 3.07 eV at 6° from the normal to the bc plane, 2.74 at 6° from c and 2.59 along b, with a root mean square of 2.81. On their own k-mesh, these sums have 0.70 states per eV and atom at the Fermi level.", "The resistivity times λ is 16.1 × 10⁻¹⁶ Ω m² at 5° from the normal to the bc plane, 19.3 at 5° from c and 22.8 along b, with a harmonic mean of 19.0."]}, "run_times": {"this_property": ["r²SCAN single point with band energies, 5 runs (8 atoms, 300 k-points): from 14 s (bands at 140 k-points) to 32 s (bands at 976 k-points) on 16 vCPUs (AMD EPYC), summing to 1.9 min.", "BoltzTraP2, band interpolation and Boltzmann transport, 3 runs (8 atoms, 6 bands): from 3 s (140 irreducible k-points) to 6 s (976 irreducible k-points) on 4 vCPUs (AMD EPYC), summing to 12 s.", "Together these used 32 vCPU-minutes."]}}